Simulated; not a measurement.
{"formula": "FrAg2Br3", "space_group": "Cmcm", "property": "band gap", "method": {"name": "HSE06, without phonons or spin–orbit coupling, but for the values that name the coupling", "program": "dft", "known_error": "In our tests on 80 compounds of Cu or Ag, HSE06 missed the measured gap by 0.35 eV on average, and was usually too narrow."}, "notes": ["The change that spin–orbit coupling makes to the gap is from HSE06 made self-consistent with it.", "The remaining notes are on the crystal's structure and ground state.", "Nearly all the compounds of Fr from which the hull is built are copies of like elements' compounds, so a missing competing phase is likelier than usual."], "values": {"band_gap_eV": 3.17, "gap_type": "direct", "valence_top_at": "Γ", "conduction_bottom_at": "Γ", "least_direct_gap_eV": 3.17, "band_gap_with_spin_orbit_eV": 3.06, "least_direct_gap_with_spin_orbit_eV": 3.06}, "structure": {"cell": {"a": 10.528, "b": 12.757, "c": 5.921}, "sites": [["Fr", "4c", 0, 0.1866, 0.25], ["Ag", "8e", 0.3305, 0, 0], ["Br", "4c", 0, 0.6223, 0.25], ["Br", "8g", 0.2046, 0.8626, 0.25]], "relaxed_in": "r²SCAN+rVV10", "starting_structure": "a guess, made by putting other elements into another crystal's structure, with its cell estimated from like compounds, by learned potentials and a fit to DFT's volumes"}, "ground_state": {"method": "r²SCAN+rVV10", "program": "dft", "energy_above_hull_meV_per_atom": 19, "band_gap_eV": 2.38, "band_gap_with_spin_orbit_eV": 2.29, "magnetic_order": "none"}, "run_times": {"this_property": ["HSE06 single point with band energies (12 atoms, 36 k-points, bands at 6 k-points): 33 s on 32 vCPUs (Intel Xeon).", "HSE06 single point (12 atoms, 12 k-points): 19 s on 16 vCPUs (Intel Xeon).", "HSE06+SOC single point (12 atoms, 12 k-points): 2.7 min on 32 vCPUs (Intel Xeon).", "Together these used 1.8 vCPU-hours."]}}